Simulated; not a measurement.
{"formula": "BaB2S6", "space_group": "Cmce", "property": "effective masses", "method": {"name": "r²SCAN without spin–orbit coupling or phonons, as the bare bands' conductivity masses, averaged over each edge's carriers at 300 K", "program": "The DFT code and BoltzTraP2 26.3.1", "known_error": "In our tests against HSE06 with spin–orbit coupling, r²SCAN's mean masses were 8% off for the electrons of 12 semiconductors and 13% off for the holes of nine, which were mostly too light."}, "notes": ["A carrier's mass is the harmonic mean over directions.", "The distance to the next band is the least at one k-point, among the states within 0.1 eV of the edge.", "Coordinates of k are in the reciprocal axes of the conventional cell.", "The remaining notes are on the crystal's structure and ground state.", "The gap in r²SCAN is typically 20 to 30% too narrow, by our tests."], "structure": {"cell": {"a": 10.687, "b": 7.316, "c": 9.906}, "sites": [["Ba", "4a", 0, 0, 0], ["B", "8d", 0.3857, 0, 0], ["S", "8f", 0, 0.091, 0.3649], ["S", "16g", 0.2115, 0.1872, 0.5855]], "relaxed_in": "r²SCAN", "starting_structure": "a guess, made by putting other elements into another crystal's structure, and relaxing or resizing it with learned potentials"}, "values": {"electron_mass_mₑ": 1.5, "electron_masses_by_direction_mₑ": {"along c": 1.1, "along b": 1.1, "along a": 7.5}, "electron_density_of_states_mass_mₑ": 2.7, "effective_density_of_conduction_states_at_300_K_per_cm3": 1.1e+20, "conduction_bottom_at": "Γ", "distance_to_the_next_conduction_band_eV": 0.09, "hole_mass_mₑ": 0.97, "hole_masses_by_direction_mₑ": {"along c": 0.73, "along a": 0.85, "along b": 1.9}, "hole_density_of_states_mass_mₑ": 0.96, "effective_density_of_valence_states_at_300_K_per_cm3": 2.4e+19, "valence_top_at": "zone-boundary point k = (1, 0, 0)", "distance_to_the_next_valence_band_eV": 0.33}, "ground_state": {"method": "r²SCAN", "program": "dft", "energy_above_hull_meV_per_atom": 0, "magnetic_order": "none"}, "run_times": {"this_property": ["r²SCAN single point with band energies, 5 runs (18 atoms, 32 k-points): from 8 s (bands at 32 k-points) to 24 s (bands at 320 k-points) on 16 vCPUs (AMD EPYC), summing to 86 s.", "r²SCAN single point with band energies, 2 runs (18 atoms, 32 k-points): 8 s (bands at 1 k-point) and 10 s (bands at 6 k-points) on 4 vCPUs (AMD EPYC).", "BoltzTraP2, band interpolation and Boltzmann transport (18 atoms, 8 bands, 450 irreducible k-points): 9 s on 4 vCPUs (AMD EPYC).", "Together these used 25 vCPU-minutes."]}}